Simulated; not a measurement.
{"property": "how strain changes a point defect's energies", "host": "silicon", "formula": "Si", "defect": "Fe on a site of Si", "symbol": "Fe_Si", "method": "Plane-wave PAW DFT, in a supercell of 256 sites with one k-point away from Γ, Gaussian smearing of 0.01 eV and no symmetry, at 0 K and without vibrations, dispersion or spin–orbit coupling. Each charge starts from its own lowest site, structure and spin, which a search of many sites, rebonded shapes and random moves had found in r²SCAN and HSE06, without strain. Other low shapes or spins were tried again here, and any that came lower was taken. HSE06 relaxed the atoms to 0.005 eV/Å without strain, and to 0.01 at each strain of the series. DD-r²SCAN and r²SCAN each moved the atoms again, without strain. Each method has its own lattice and elastic constants, and its cutoff's middle is 390 eV in HSE06, 570 eV in DD-r²SCAN and 570 eV in r²SCAN. DD-r²SCAN is a dielectric-dependent global hybrid on r²SCAN, whose 8.5% of exact exchange is the inverse of r²SCAN's optical permittivity. G₀W₀ gives only the slope of the host's gap, on r²SCAN's orbitals and lattice and among 6×6×6 k-points, and warned that its gap or screening isn't converged. Each relaxed cell was searched for lower electronic states, with an open shell's net spin held. A strained one starts from the unstrained structure and magnetic order, so another form may come lower under strain. Dipoles come from the stress less the perfect supercell's, averaged over the defect's own symmetry. Charged formation energies have Kumagai and Oba's correction, with r²SCAN's static permittivity and its slope in the strain. Their dipoles take the band edge's own slope, in place of the program's estimated offset.", "known_error": "Against measurements, and as a share of their mean size, HSE06 missed the volumes of 12 dopants in Si, Ge, GaAs and diamond by 20% on average, the pressure shifts of 16 levels in Si, Ge, GaAs and InP by 19%, and the traceless dipoles of 6 defects in Si and diamond by 26%, with every clear sign right. Most of those levels' shifts are largely the band's own. No other host was checked, and so no oxide or nitride.", "definitions": "Strain and stress are positive in tension. The conventional cell's a lies along x and its b in the plane of x and y, and tensors are listed as xx, yy, zz, yz, xz and xy. The elastic dipole is minus the formation energy's slope in the strain, with the atoms' chemical potentials fixed. The relaxation volume is that energy's slope in the pressure, where 1 Å³ is 6.24 meV/GPa. It's the crystal's change of volume at a fixed number of sites. An atom's listed neighbours are only its nearest, and may leave out bonds that are over about a tenth longer. A charged defect's values depend on where its electrons go, and have the Fermi level tied to the valence band's top unless they name the conduction band. Where a strain splits either edge, dipoles and slopes take its mean, while the series takes the highest valence state and the lowest conduction one. Under biaxial strain the crystal is a film on the named plane with a free face, and under uniaxial stress a bar along the named direction with free sides, both by linear elasticity. Planes or directions that are alike in HSE06 are listed apart where another method tells them apart. They may be alike only by chance. Otherwise that method's state has less symmetry, or a slight distortion was averaged away in HSE06, and then which of them is singled out is arbitrary. Slopes are for the printed orientation under each equivalent plane or direction. The series takes at each sign the one that lowers the energy most, as if the defect could turn. Each charge is oriented and turned by itself, so the difference of two charges' printed slopes needn't be a level's.", "notes": ["At the charge 0: Another spin lay close in the search, so the spin is uncertain.", "In DD-r²SCAN and r²SCAN the dipole of the charge 0 has other axes than in HSE06, so that state has turned or taken another distortion.", "At a biaxial strain of +1% in HSE06, the charge 0 may have changed its form, as its energy is 25 meV lower than the stresses account for."], "host_crystal": {"space_group": "Fd-3m", "a_b_c_Å": {"HSE06": [5.439, 5.439, 5.439], "DD-r²SCAN": [5.438, 5.438, 5.438], "r²SCAN": [5.444, 5.444, 5.444]}, "volume_per_atom_Å3": {"HSE06": 20.11, "DD-r²SCAN": 20.1, "r²SCAN": 20.17}, "bulk_modulus_GPa": {"HSE06": 98, "DD-r²SCAN": 99, "r²SCAN": 97}, "elastic_constants_in_HSE06_GPa": {"C11": 169, "C12": 63, "C44": 81}, "band_gap_eV": {"HSE06": 1.14, "DD-r²SCAN": 1.13, "r²SCAN": 0.77}, "gap_under_pressure_meV_per_GPa": {"HSE06": -17.8, "DD-r²SCAN": -17.0, "r²SCAN": -17.7, "G₀W₀": -15.4}, "dipole_to_add_per_unit_charge_for_the_conduction_band_in_HSE06_eV": [-1.7, -1.7, -1.7, 0.0, 0.0, 0.0]}, "states": [{"charge": 1, "net_spin_μB": 3, "structure_in_HSE06": {"point_group_within_0.04_Å": "-42m", "in_words": "One Fe has 4 Si at 2.41 Å, and lies on a site of Si, which in the perfect crystal has 4 neighbours at a mean 2.35 Å. The largest moments, in μB, are 3.25 on Fe.", "nearest_atoms_Å": ["Fe 0.00 0.00 0.00", "Si 1.36 1.46 1.35", "Si 1.36 -1.46 -1.36", "Si -1.35 1.46 -1.36", "Si -1.36 -1.46 1.35"]}, "Bader_charges_and_volumes_in_HSE06": "Fe +0.20 e and 18.1 Å³", "elastic_dipole_eV": {"HSE06": [-1.4, 6.4, -1.4, 0.0, 0.0, 0.0], "DD-r²SCAN": [-1.8, 5.6, -1.8, 0.0, 0.0, 0.0], "r²SCAN": [-2.1, 4.9, -2.1, 0.0, 0.0, 0.0]}, "relaxation_volume_Å3": {"HSE06": 2.0, "DD-r²SCAN": 1.1, "r²SCAN": 0.4}, "relaxation_volume_with_the_Fermi_level_at_the_conduction_band_Å3": {"HSE06": -0.9, "DD-r²SCAN": -1.6, "r²SCAN": -2.4}, "slopes_of_the_formation_energy": {"meV_per_%_of_biaxial_strain": {"(0 0 1), (1 0 0)": {"HSE06": -60, "DD-r²SCAN": -52, "r²SCAN": -44}, "(0 1 0)": {"HSE06": 75, "DD-r²SCAN": 77, "r²SCAN": 78}}, "meV_per_%_of_strain_under_uniaxial_stress": {"[1 1 0], [1 -1 0], [0 1 1], [0 1 -1]": {"HSE06": -28, "DD-r²SCAN": -24, "r²SCAN": -20}, "[1 0 -1], [1 0 1]": {"HSE06": 35, "DD-r²SCAN": 36, "r²SCAN": 36}}}}, {"charge": 0, "net_spin_μB": 4, "structure_in_HSE06": {"point_group_within_0.04_Å": "mm2", "in_words": "One Fe has 4 Si at 2.38 to 2.42 Å, and lies on a site of Si, which in the perfect crystal has 4 neighbours at a mean 2.35 Å. The largest moments, in μB, are 3.48 on Fe, 0.13 on Si and 0.13 on Si.", "nearest_atoms_Å": ["Fe 0.00 0.00 0.00", "Si 1.39 1.39 1.34", "Si -1.40 -1.39 1.34", "Si 1.34 -1.33 -1.50", "Si -1.34 1.34 -1.50"]}, "Bader_charges_and_volumes_in_HSE06": "Fe +0.28 e and 17.5 Å³", "elastic_dipole_eV": {"HSE06": [0.1, 0.1, 4.1, 0.0, 0.0, 4.3], "DD-r²SCAN": [3.1, -3.7, 3.1, 0.0, 0.0, 0.0], "r²SCAN": [2.6, -4.0, 2.6, 0.0, 0.0, 0.0]}, "relaxation_volume_Å3": {"HSE06": 2.3, "DD-r²SCAN": 1.4, "r²SCAN": 0.7}, "slopes_of_the_formation_energy": {"meV_per_%_of_biaxial_strain": {"(0 0 1)": {"HSE06": 29, "DD-r²SCAN": 28, "r²SCAN": 33}, "(0 1 0)": {"HSE06": -41, "DD-r²SCAN": -90, "r²SCAN": -82}, "(1 0 0)": {"HSE06": -41, "DD-r²SCAN": 28, "r²SCAN": 33}}, "meV_per_%_of_strain_under_uniaxial_stress": {"[1 1 0]": {"HSE06": -33, "DD-r²SCAN": 13, "r²SCAN": 15}, "[1 -1 0]": {"HSE06": 59, "DD-r²SCAN": 13, "r²SCAN": 15}, "[1 0 -1], [1 0 1]": {"HSE06": -19, "DD-r²SCAN": -42, "r²SCAN": -39}, "[0 1 1], [0 1 -1]": {"HSE06": -19, "DD-r²SCAN": 13, "r²SCAN": 15}}}}, {"charge": -1, "net_spin_μB": 5, "structure_in_HSE06": {"point_group_within_0.04_Å": "-43m", "in_words": "One Fe has 4 Si at 2.39 Å, and lies on a site of Si, which in the perfect crystal has 4 neighbours at a mean 2.35 Å. The largest moments, in μB, are 3.71 on Fe, 0.13 on Si, 0.13 on Si and 0.13 on Si.", "nearest_atoms_Å": ["Fe 0.00 0.00 0.00", "Si 1.38 1.38 1.38", "Si 1.38 -1.38 -1.38", "Si -1.38 1.38 -1.38", "Si -1.38 -1.38 1.38"]}, "Bader_charges_and_volumes_in_HSE06": "Fe +0.38 e and 16.9 Å³", "elastic_dipole_eV": {"HSE06": [2.0, 2.0, 2.0, 0.0, 0.0, 0.0], "DD-r²SCAN": [1.5, 1.5, 1.5, 0.0, 0.0, 0.0], "r²SCAN": [1.0, 1.0, 1.0, 0.0, 0.0, 0.0]}, "relaxation_volume_Å3": {"HSE06": 3.2, "DD-r²SCAN": 2.4, "r²SCAN": 1.6}, "relaxation_volume_with_the_Fermi_level_at_the_conduction_band_Å3": {"HSE06": 6.1, "DD-r²SCAN": 5.1, "r²SCAN": 4.4}, "slopes_of_the_formation_energy": {"meV_per_%_of_biaxial_strain": {"(0 0 1), (0 1 0), (1 0 0)": {"HSE06": -25, "DD-r²SCAN": -19, "r²SCAN": -12}}, "meV_per_%_of_strain_under_uniaxial_stress": {"[1 1 0], [1 -1 0], [1 0 -1], [0 1 1], [1 0 1], [0 1 -1]": {"HSE06": -12, "DD-r²SCAN": -9, "r²SCAN": -6}}}}], "levels": [{"transition": "(+1/0)", "above_the_valence_band_eV": {"HSE06": 0.1, "DD-r²SCAN": 0.13, "r²SCAN": 0.04}, "growth_of_its_distance_from_the_valence_band_meV_per_GPa": {"HSE06": 2, "DD-r²SCAN": 2, "r²SCAN": 2}, "growth_of_its_distance_from_the_conduction_band_meV_per_GPa": {"HSE06": -20, "DD-r²SCAN": -19, "r²SCAN": -19}}, {"transition": "(0/-1)", "above_the_valence_band_eV": {"HSE06": 0.4, "DD-r²SCAN": 0.44, "r²SCAN": 0.35}, "growth_of_its_distance_from_the_valence_band_meV_per_GPa": {"HSE06": 5, "DD-r²SCAN": 6, "r²SCAN": 6}, "growth_of_its_distance_from_the_conduction_band_meV_per_GPa": {"HSE06": -23, "DD-r²SCAN": -23, "r²SCAN": -23}}], "agreement_of_the_methods": "Each of the defect's volumes and slopes has 3 methods. Of the 21 that aren't close to zero, they differ on the sign of 3 (the biaxial slope for the charge 0 on (1 0 0), the uniaxial slope for the charge 0 on [1 1 0] and the uniaxial slope for the charge 0 on [0 1 1]), and their range is a median 50% of the largest size. They agree on the order of the charges' volumes.", "series_in_HSE06": {"hydrostatic_pressure": {"volume_change_%": [-1.5, 0.0, 1.5], "pressure_GPa": [1.52, 0.0, -1.42], "band_gap_eV": [1.109, 1.136, 1.162], "charge_+1": {"change_in_formation_energy_meV": [17, 0, -20], "the_same_at_the_conduction_band_meV": [-10, 0, 6], "mean_distance_from_Fe_to_its_4_nearest_Si_Å": [2.394, 2.411, 2.427]}, "charge_0": {"change_in_formation_energy_meV": [20, 0, -23], "mean_distance_from_Fe_to_its_4_nearest_Si_Å": [2.384, 2.4, 2.415]}, "charge_-1": {"change_in_formation_energy_meV": [28, 0, -31], "mean_distance_from_Fe_to_its_4_nearest_Si_Å": [2.375, 2.39, 2.404]}, "(+1/0)_above_the_valence_band_eV": [0.107, 0.104, 0.1], "(0/-1)_above_the_valence_band_eV": [0.412, 0.403, 0.396]}, "biaxial_strain_on_(0 0 1)_unless_another_is_named": {"strain_%": [-2.0, -1.0, 0.0, 1.0, 2.0], "stress_GPa": [-3.92, -1.9, 0.0, 1.8, 3.49], "volume_change_per_unit_strain": 1.26, "band_gap_eV": [0.89, 1.015, 1.136, 0.965, 0.799], "rise_of_the_valence_top_beyond_its_mean_slope_meV": [97, 46, 0, 86, 169], "what_spin–orbit_coupling_would_add_to_that_rise_meV": [0, 0, 0, -14, -16], "charge_+1": {"plane": ["(0 1 0)", "(0 1 0)", null, "(0 0 1)", "(0 0 1)"], "change_in_formation_energy_meV": [-134, -48, 0, 18, 18], "the_same_at_the_conduction_band_meV": [-380, -169, 0, -154, -319], "mean_distance_from_Fe_to_its_4_nearest_Si_Å": [2.381, 2.395, 2.411, 2.424, 2.438]}, "charge_0": {"plane": ["(0 0 1)", "(0 0 1)", null, "(0 1 0)", "(0 1 0)"], "change_in_formation_energy_meV": [-112, -41, 0, -97, -200], "mean_distance_from_Fe_to_its_4_nearest_Si_Å": [2.372, 2.386, 2.4, 2.409, 2.42]}, "charge_-1": {"change_in_formation_energy_meV": [-75, -28, 0, -116, -240], "mean_distance_from_Fe_to_its_4_nearest_Si_Å": [2.367, 2.378, 2.39, 2.401, 2.414]}, "(+1/0)_above_the_valence_band_eV": [0.126, 0.111, 0.104, -0.011, -0.114], "notes": ["At +1% and +2%, (+1/0) lies in the valence band, so the charge +1 isn't stable in the gap there, though the supercell holds it."], "(0/-1)_above_the_valence_band_eV": [0.44, 0.417, 0.403, 0.384, 0.364]}, "uniaxial_stress_along_[1 1 0]_unless_another_is_named": {"strain_%": [-1.0, 0.0, 1.0], "stress_GPa": [-1.76, 0.0, 1.7], "volume_change_per_unit_strain": 0.59, "band_gap_eV": [1.027, 1.136, 1.048], "rise_of_the_valence_top_beyond_its_mean_slope_meV": [74, 0, 40], "what_spin–orbit_coupling_would_add_to_that_rise_meV": [-13, 0, -5], "charge_+1": {"direction": ["[1 0 -1]", null, "[1 1 0]"], "change_in_formation_energy_meV": [29, 0, -25], "the_same_at_the_conduction_band_meV": [-80, 0, -113], "mean_distance_from_Fe_to_its_4_nearest_Si_Å": [2.404, 2.411, 2.421]}, "charge_0": {"direction": ["[1 -1 0]", null, "[1 1 0]"], "change_in_formation_energy_meV": [-69, 0, -36], "mean_distance_from_Fe_to_its_4_nearest_Si_Å": [2.391, 2.4, 2.405]}, "charge_-1": {"change_in_formation_energy_meV": [-67, 0, -55], "mean_distance_from_Fe_to_its_4_nearest_Si_Å": [2.384, 2.39, 2.395]}, "(+1/0)_above_the_valence_band_eV": [0.005, 0.104, 0.093], "(0/-1)_above_the_valence_band_eV": [0.406, 0.403, 0.384]}}, "run_times": ["HSE06 relaxation and search for lower states of the perfect supercell, in the DFT code (256 atoms): 30 s on one H200.", "HSE06 relaxation and search for lower states, in the DFT code, 5 runs (256 atoms): 49 to 112 s each on one H200.", "HSE06 relaxations and searches for lower states under strain of the perfect supercell, in the DFT code, 3 runs (256 atoms): 59 to 105 s each on one H100.", "HSE06 relaxations and searches for lower states under strain of the perfect supercell, in the DFT code, 3 runs (256 atoms): 56 to 65 s each on one H200.", "HSE06 relaxations and searches for lower states under strain, in the DFT code, 3 runs (256 atoms): 299 to 478 s each on one H200.", "r²SCAN relaxation and search for lower states of the perfect supercell, in the DFT code (256 atoms): 229 s on 16 vCPUs (AMD EPYC).", "r²SCAN relaxation, in the DFT code, 2 runs (256 atoms): 421 to 445 s each on 16 vCPUs (AMD EPYC).", "HSE06 relaxation, in the DFT code, 2 runs (256 atoms): 35 to 54 s each on one H200.", "DD-r²SCAN relaxation and search for lower states of the perfect supercell, in the DFT code (256 atoms): 62 s on one H200.", "DD-r²SCAN relaxation and search for lower states, in the DFT code, 3 runs (256 atoms): 77 to 159 s each on one H200.", "r²SCAN relaxation and search for lower states, in the DFT code, 3 runs (256 atoms): 489 to 1,100 s each on 16 vCPUs (AMD EPYC)."]}